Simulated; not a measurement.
{"material": "I4₁/amd TiO₂(112) on Pna2₁ MgGeN₂(010)", "family": "junctions of semiconductors and insulators", "design": {"substrate": "MgGeN2", "film": "TiO2 I4_1/amd", "fit": 1}, "method": "One abrupt interface between two stoichiometric slabs in vacuum, at 0 K, with the film strained to the substrate. Indices are on the axes of each space group's standard setting. Each crystal was relaxed beforehand in r²SCAN+rVV10 in VASP. The learned potential PET-MAD ranked its faces and endings, and with D3 chose the arrangement, and but for magnetic metals and some other magnets set the film's thinning and inner displacements and each slab's far face, which DFT holds as they are. r²SCAN+rVV10 in our DFT code (PAW, 480 eV, dipole correction) relaxed up to 6 Å on each side of the interface, and the same atoms of each slab alone, for up to three pairs of endings. The values are those of the pair with the highest work of separation less the cost of its two cuts, which is the potential's less what the bare slabs gain in DFT. Band edges are those of the unstrained bulk crystals in HSE06, plus any spin–orbit shift from r²SCAN in VASP, lined up by the atoms' potentials in each slab's middle, and followed to the interface along any field there.", "check_against_measurements": {"summary": "The valence offsets were compared with published measurements on 103 pairs, whatever face was measured, and the conduction offsets on 40, many of them derived from measured gaps. They were 0.91 and 0.93 eV off (root mean square). Half of the valence offsets were within 0.38 eV, but 19 missed by over 1 eV, and the worst by 3.9 eV. Sorted afterwards, those with a face that is said to be made neutral by a partly filled plane, or with a warning of a field, did no better than predicting no change, and those with a gap of over 6 eV were about 1.2 eV off. The work and the dipole are unchecked. About a fifth of the library was added after this comparison: most of its magnets, ordered alloys and semimetals, every crystal of over 24 atoms, and those with Pr, Nd or a noble gas.", "properties": {"valence offset": {"bar": "missed, with a mean error in a change of 0.92 eV, against a bar of 0.35 and 1.76 for predicting no change", "least_change_taken_as_resolved": "0.95 eV"}, "conduction offset": {"bar": "missed, with a mean error in a change of 0.70 eV, against a bar of 0.35 and 1.42 for predicting no change", "least_change_taken_as_resolved": "0.95 eV"}}}, "known_limit": "Our DFT code often warns that a k-mesh, which is shifted off Γ, lacks the crystal's symmetry. For 107 bulk crystals with that warning, the HSE06 gaps were within 0.1 eV of VASP's. Its effect on the slabs is untested.", "warnings": ["Nothing tests how far the two crystals would react in time, or whether this interface could be grown. Other faces, endings or oxygen contents can give very different values."], "substrate": {"formula": "MgGeN2", "space_group": "Pna2_1", "lattice_lengths_A": [5.491, 6.593, 5.162], "face": "(010)", "cells_in_the_ending": 1, "outer_planes_before_relaxing": "MgGeN₂, MgGeN₂ at 1.8 Å", "on_the_relaxed_bare_face": "each element's outermost atom lies at a depth of 0.0 Å for N, 0.1 Å for Mg and 0.4 Å for Ge", "hse06_gap_eV": 4.17, "r2scan_rvv10_gap_without_spin_orbit_coupling_eV": 3.33, "spin_orbit_coupling_included": true, "bare_ionisation_energy_eV": 6.5, "bare_electron_affinity_eV": 2.33}, "film": {"formula": "TiO2", "space_group": "I4_1/amd", "lattice_lengths_A": [3.785, 3.785, 9.516], "face": "(112)", "cells_in_the_ending": 1, "outer_planes_before_relaxing": "O₂, Ti₂ at 1.0 Å, O₂ at 1.9 Å, O₂ at 2.3 Å", "on_the_relaxed_bare_face": "each element's outermost atom lies at a depth of 0.0 Å for O and 1.0 Å for Ti", "note": "The lattice lengths are the unstrained crystal's, and the bare levels the strained film's.", "hse06_gap_eV": 3.59, "r2scan_rvv10_gap_without_spin_orbit_coupling_eV": 2.48, "spin_orbit_coupling_included": false, "bare_ionisation_energy_eV": 8.75, "bare_electron_affinity_eV": 5.16}, "fit": "1 cell of TiO₂(112) on 1 of MgGeN₂(010), with [1-10] along [001], in 28.3 Å² and 96 atoms; the film is strained by +0.6% and −3.6% in the plane and +2.2% along its normal", "values": {"valence_offset_eV": -0.6, "conduction_offset_eV": -1.17, "work_of_separation_J_per_m2": 2.28, "shortest_distance_across_A": 1.77, "interface_dipole_eV": 1.65, "alignment": "staggered (type II), with the lower conduction edge in TiO₂ and the higher valence edge in MgGeN₂"}, "standard_errors": {"work_of_separation_J_per_m2": 0.08, "valence_offset_eV": 0.11, "conduction_offset_eV": 0.11, "interface_dipole_eV": 0.12, "shortest_distance_across_A": 0.01}, "definitions": {"valence_offset_eV": "The film's valence edge less the substrate's.", "conduction_offset_eV": "The film's conduction edge less the substrate's.", "work_of_separation_J_per_m2": "The energy to part the interface into two relaxed slabs, with the film still strained.", "shortest_distance_across_A": "The shortest distance between an atom of the substrate and one of the film.", "interface_dipole_eV": "How far joining raises the film's levels against the substrate's, from where a common vacuum level puts them.", "standard_errors": "Rough allowances for tied endings, a field in a slab, charge in r²SCAN's bands or a semimetal's gap on the k-mesh. They aren't statistical, and leave out the method's own error."}, "search": ["the learned potential PET-MAD, with D3's dispersion, relaxed 32 placings of 2 pairs of endings, and has a work of separation of 2.33 J/m² for this one", "MgGeN₂ ends, before relaxing and in one cell of its face, in MgGeN₂, MgGeN₂ at 1.8 Å", "TiO₂ ends, before relaxing and in one cell of its face, in O₂, Ti₂ at 1.0 Å, O₂ at 1.9 Å, O₂ at 2.3 Å"], "other_endings": ["in the same DFT with MgGeN₂ ending in another arrangement of the same planes, which ranks 0.06 J/m² behind: valence offset −0.81 eV, conduction offset −1.39 eV, dipole +1.40 eV and work of separation 2.12 J/m², with a bare ionisation energy of 6.53 eV for MgGeN₂ and O–Ge nearest across (its joined cell's furthest atom, of O, moved 0.82 Å)", "another pair of endings ties with the first, in this ranking or in the potential's alone, so its values could have come first"], "bonding": "shortest distance across 1.77 Å (O–Ge, the film's atom first); contacts within 1.17 times their covalent radii and 0.7 Å of both atoms' shortest: O–Ge 3.5 per nm² at 1.77 Å, O–Mg 3.5 per nm² at 1.88 Å, Ti–N 7.1 per nm² at 2.01–2.38 Å", "structure": {"cell_A": [[5.162, 0.0, 0.0], [0.0, 5.491, 0.0], [0.0, 0.0, 51.2]], "symbols": "N Mg Ge N N Ge Mg N N Mg Ge N N Ge Mg N N Mg Ge N N Ge Mg N N Mg Ge N N Ge Mg N N Mg Ge N N Ge Mg N N Mg Ge N N Ge Mg N O O Ti Ti O O O O Ti Ti O O O O Ti Ti O O O O Ti Ti O O O O Ti Ti O O O O Ti Ti O O O O Ti Ti O O O O Ti Ti O O", "substrate_atoms": 48, "positions_from_the_learned_potential_A": [[0.66, 3.07, 6.67], [5.1, 4.94, 6.82], [2.33, 3.32, 7.09], [3.09, 4.95, 6.96], [3.09, 2.19, 8.33], [2.53, 0.42, 8.44], [5.15, 2.27, 8.42], [0.68, 0.33, 8.56], [3.26, 5.18, 9.98], [2.58, 3.22, 10.12], [5.12, 5.09, 10.1], [0.48, 3.3, 10.22], [0.49, 0.55, 11.62], [5.12, 2.34, 11.74], [2.58, 0.47, 11.76], [3.26, 2.42, 11.86], [0.68, 3.08, 13.28], [5.16, 5.02, 13.38], [2.54, 3.15, 13.4], [3.07, 4.94, 13.52], [3.07, 2.2, 14.92], [2.54, 0.4, 15.04], [5.16, 2.28, 15.05], [0.68, 0.33, 15.16], [3.26, 5.16, 16.57], [2.58, 3.21, 16.68], [5.12, 5.09, 16.7], [0.49, 3.3, 16.81], [0.49, 0.55, 18.22], [5.12, 2.34, 18.33], [2.58, 0.47, 18.35], [3.26, 2.42, 18.46], [0.68, 3.08, 19.87], [5.16, 5.02, 19.98], [2.54, 3.15, 19.99], [3.06, 4.94, 20.08], [3.06, 2.2, 21.52], [2.54, 0.41, 21.59], [5.16, 2.27, 21.64], [0.7, 0.32, 21.76], [3.29, 5.15, 23.09], [2.57, 3.25, 23.31], [5.13, 5.05, 23.3], [0.48, 3.27, 23.42], [0.45, 0.53, 24.8], [5.03, 2.28, 24.85], [2.59, 0.59, 24.71], [3.25, 2.47, 25.13], [3.64, 2.6, 44.53], [4.85, 5.34, 44.53], [3.8, 4.11, 43.55], [4.7, 1.37, 43.55], [4.96, 3.25, 42.54], [3.54, 0.51, 42.54], [1.01, 1.15, 42.23], [2.33, 3.9, 42.23], [1.09, 2.83, 41.21], [2.25, 0.08, 41.21], [2.32, 1.81, 40.22], [1.02, 4.56, 40.23], [3.59, 5.24, 39.83], [4.9, 2.5, 39.83], [3.59, 1.47, 38.85], [4.91, 4.21, 38.85], [4.87, 0.44, 37.85], [3.63, 3.19, 37.85], [1.05, 3.92, 37.46], [2.29, 1.18, 37.46], [1.01, 0.15, 36.46], [2.33, 2.89, 36.46], [2.29, 4.61, 35.47], [1.05, 1.87, 35.47], [3.63, 2.6, 35.08], [4.87, 5.35, 35.08], [3.59, 4.32, 34.08], [4.91, 1.57, 34.08], [4.87, 3.29, 33.08], [3.63, 0.55, 33.08], [1.05, 1.28, 32.7], [2.29, 4.03, 32.69], [1.01, 3.0, 31.7], [2.33, 0.25, 31.7], [2.32, 1.99, 30.72], [0.99, 4.73, 30.77], [3.61, 5.44, 30.28], [4.9, 2.66, 30.27], [3.58, 1.65, 29.33], [4.94, 4.39, 29.28], [4.66, 0.56, 28.16], [3.77, 3.31, 28.2], [1.2, 4.32, 28.13], [2.17, 1.5, 28.04], [1.04, 0.47, 27.1], [2.47, 3.24, 26.83], [2.5, 4.96, 26.22], [0.75, 2.48, 26.37]], "relaxed_positions_A": [[0.66, 3.07, 6.67], [5.1, 4.94, 6.82], [2.33, 3.32, 7.09], [3.09, 4.95, 6.96], [3.09, 2.19, 8.33], [2.53, 0.42, 8.44], [5.15, 2.27, 8.42], [0.68, 0.33, 8.56], [3.26, 5.18, 9.98], [2.58, 3.22, 10.12], [5.12, 5.09, 10.1], [0.48, 3.3, 10.22], [0.49, 0.55, 11.62], [5.12, 2.34, 11.74], [2.58, 0.47, 11.76], [3.26, 2.42, 11.86], [0.68, 3.08, 13.28], [5.16, 5.02, 13.38], [2.54, 3.15, 13.4], [3.07, 4.94, 13.52], [3.07, 2.2, 14.92], [2.54, 0.4, 15.04], [5.16, 2.28, 15.05], [0.68, 0.33, 15.16], [3.26, 5.16, 16.57], [2.58, 3.21, 16.68], [5.12, 5.09, 16.7], [0.49, 3.3, 16.81], [0.49, 0.55, 18.22], [5.12, 2.34, 18.33], [2.58, 0.47, 18.35], [3.26, 2.42, 18.46], [0.68, 3.08, 19.87], [5.16, 5.02, 19.98], [2.54, 3.15, 19.99], [3.07, 4.94, 20.08], [3.06, 2.2, 21.52], [2.54, 0.41, 21.59], [5.16, 2.27, 21.65], [0.69, 0.31, 21.76], [3.28, 5.15, 23.09], [2.57, 3.24, 23.33], [5.13, 5.05, 23.3], [0.48, 3.27, 23.42], [0.45, 0.53, 24.81], [5.03, 2.29, 24.86], [2.6, 0.59, 24.73], [3.24, 2.47, 25.15], [3.65, 2.58, 44.55], [4.85, 5.32, 44.55], [3.8, 4.1, 43.57], [4.7, 1.35, 43.57], [4.97, 3.23, 42.56], [3.54, 0.49, 42.56], [1.01, 1.13, 42.25], [2.33, 3.88, 42.25], [1.09, 2.81, 41.22], [2.25, 0.07, 41.22], [2.32, 1.79, 40.24], [1.02, 4.54, 40.24], [3.6, 5.23, 39.85], [4.91, 2.48, 39.85], [3.59, 1.45, 38.86], [4.91, 4.2, 38.86], [4.87, 0.42, 37.87], [3.63, 3.17, 37.87], [1.05, 3.9, 37.48], [2.29, 1.16, 37.48], [1.01, 0.13, 36.48], [2.33, 2.88, 36.48], [2.29, 4.59, 35.48], [1.05, 1.85, 35.48], [3.63, 2.58, 35.1], [4.87, 5.33, 35.09], [3.59, 4.3, 34.1], [4.91, 1.56, 34.1], [4.87, 3.27, 33.1], [3.63, 0.53, 33.1], [1.05, 1.26, 32.71], [2.29, 4.01, 32.71], [1.01, 2.98, 31.71], [2.33, 0.24, 31.71], [2.33, 1.98, 30.74], [0.99, 4.72, 30.78], [3.61, 5.44, 30.3], [4.9, 2.66, 30.28], [3.58, 1.66, 29.34], [4.94, 4.39, 29.3], [4.66, 0.56, 28.17], [3.79, 3.31, 28.21], [1.21, 4.33, 28.15], [2.17, 1.51, 28.05], [1.04, 0.46, 27.11], [2.47, 3.24, 26.84], [2.5, 4.97, 26.24], [0.76, 2.49, 26.38]], "largest_force_eV_per_A": 0.042}, "run_times": ["structure search with the learned potential PET-MAD and D3 (96 atoms): 236 s on 16 vCPUs (AMD EPYC).", "r²SCAN+rVV10 potentials and edges of a bulk crystal in our DFT code, 2 runs (6 to 16 atoms): 7 to 9 s each on 16 vCPUs (AMD EPYC, Intel Xeon).", "HSE06 band edges of a bulk crystal in our DFT code, 2 runs (6 to 16 atoms): 8 to 14 s each on 16 vCPUs (AMD EPYC).", "r²SCAN+rVV10 relaxation of a slab in our DFT code, 5 runs (48 to 96 atoms): 50 to 180 s each on 16 vCPUs (AMD EPYC, Intel Xeon).", "r²SCAN+rVV10 single point of a slab in our DFT code, 5 runs (48 to 96 atoms): 17 to 106 s each on 16 vCPUs (AMD EPYC, Intel Xeon)."]}